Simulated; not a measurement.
{"reaction": "Hf(MeCp)2(CH3)2 + Si(O)(OSiH3)2 → Hf(OSi(OSiH3)2(cyclo[C(CH3)CHCHCHCH]))(MeCp)(CH3)2", "site": "Si(O)(OSiH3)2 stands for a silanone, which is an Si=O. The surface is silica.", "what": "Addition across Si=O. It breaks Hf–C, and makes Hf–O and Si–C.", "abbreviations": {"MeCp": "methylcyclopentadienyl, C6H7"}, "about": "In area-selective deposition, unwanted growth often starts at a few sites or flaws of the surface that should stay bare. This is one first reaction at such a site, of a precursor, a fragment of one, an inhibitor, a co-reactant or a by-product. The second reactant is a small molecule that stands for one site of a surface, and its other groups only cap the bonds that would go on into the solid. It's free in the gas, so it lacks the solid's stiffness, crowding and neighbouring sites, and a cap that bends round and binds can set a value or a trend. Each molecule is taken as a monomer, though some dimerise, as many of Al's do. The entropies and rates are those of two free molecules, so they don't give a chance of sticking to a surface. The reaction was listed by rule, so the same pair may react faster in another way, and its molecules may never have been made. A complex may be held by a cap, and needn't be the lowest. Formulas show which atoms were joined at the start, and no multiple bonds.", "method": {"program": "PySCF 2.15.1, in Gaussian basis sets with density fitting. Elements beyond Kr have scalar-relativistic core potentials, and lighter ones no relativity.", "search": "The learned potential OrbMol-v2 searched each molecule's shapes, conformers and spins. It sought the path from random guesses with the bonds half made, and by drawing the free molecules together, and followed each saddle down on both sides. Isomers of one complex are taken to interconvert freely.", "structures": "The lowest few forms of each molecule and the lowest path's saddles were relaxed in ωB97X-D3(BJ), in def2-TZVP with def2-SVP on C and H. So were that path's intermediates, and the reactants' complex and the deepest one where the potential binds them by over 34 kJ/mol, in one whole spin. That functional also gave the harmonic vibrations (by finite differences), the dipoles, the Mayer bond orders and the Hirshfeld charges, whose free atoms are spherical, spin-restricted Hartree–Fock ones.", "energies": "Single points on those structures in def2-TZVPD, with no counterpoise correction. ωB97M-V is the main method, and each molecule has the spin that is lowest in it. Open shells are unrestricted, and so is a singlet saddle, pair's complex or molecule with a partly filled d shell, where ωB97X-D3(BJ) finds that lower. Those states were tested for stability only in that functional, from which the others start. The d⁰ molecules of Cr, Ru and Os were tested too, unless a doubt says otherwise, but are taken as open shells only where all four functionals prefer that by 8 kJ/mol or more, since exact exchange favours it. Other singlet molecules are restricted and untested. r²SCAN has no exact exchange, and usually puts barriers too low. Spin–orbit coupling is left out, but for the levels of free O, OH and halogen atoms, which are from separate first-order PBE0 runs in our DFT code.", "thermal_terms": "Ideal gases at 1 bar, of rigid rotors with unscaled harmonic vibrations, each in one conformer. The entropy of modes under about 100 cm⁻¹ is damped by Grimme's formula. All the methods share these terms.", "rates": "Transition-state theory from the free reactants over each saddle, with Eckart's tunnelling. That is in series with their meeting, as hard spheres 5 Å across, and with the products' parting, by detailed balance with such a meeting (or for a single product, with its falling apart at kT/h). They're forward rates, in the limit of high pressure, with any complex in a steady state. An error of 10 kJ/mol changes one eightfold at 300 °C. The shared entropies' error can be tenfold too, and isn't in the spread."}, "known_errors": ["Against measurements on small molecules, ωB97M-V missed three of our five marks. Its reaction enthalpies are off by 7 kJ/mol on average (8%) in 27 cases with no transition metal, which passed, and by 20 (24%) in 14 with one, which missed. Its 16 rates of abstraction are off threefold on average, which passed. Its 12 other rates are off twentyfold, and their changes between like cases by 106%, which missed. The worst are its only two of transition metals: Ti(NMe2)4 with NH3 is ten million times too slow, for no known reason, and Fe(CO)4 with H2, which changes spin, 20,000 times too fast. Its 20 activation energies are off by 7 kJ/mol (42%), which missed. In that order CCSD(T), which lacks that Ti case, is off by 6%, 16%, elevenfold, eightfold and 21%. Four more cases have no calculated rate. Nearly all the rates are of silanes and germanes, and none is of Mo, W, Ru, Rh or Ir, nor of an exchange between centres, a silylation, an addition to an oxo or a transfer of O.", "In 47 random cases with a rate, most of them small, a separate search from other random starts gave one over ten times higher in 1 (2%), by 300,000 times, and over ten times lower in 2.", "DFT refines only the potential's lowest saddle for a stage, unless that fails. ", "No site's model was checked against a measurement on a surface. So a small difference between two sites may be chance."], "molecules": {"Hf(MeCp)2(CH3)2": {"spin": "singlet", "reacting_bonds": ["Hf–C 2.49 Å, order 0.36; summed over that group's 5 donor atoms, 1.62"], "charges_e": ["Hf +0.53"], "dipole_D": 1.94, "symmetry_number": 2}, "Si(O)(OSiH3)2": {"spin": "singlet", "dipole_D": 2.97, "symmetry_number": 2}, "Hf(OSi(OSiH3)2(cyclo[C(CH3)CHCHCHCH]))(MeCp)(CH3)2": {"spin": "singlet", "reacting_bonds": ["Hf–O 1.96 Å, order 0.90", "Si–C 1.89 Å, order 0.91"], "charges_e": ["Hf +0.67", "Si +0.54"], "dipole_D": 2.09, "symmetry_number": 1}}, "the_parted_bond_in_the_product": "Hf–C 3.92 Å, order 0.02", "reaction_enthalpy_at_298_K_kJ_mol": {"ωB97M-V": -222.5, "PW6B95-D3(BJ)": -212.1, "PBE0-D3(BJ)": -228.4, "r²SCAN-D4": -223.2, "range": "16.3 kJ/mol, 7% of their mean size", "signs": "agree"}, "of_which_zero_point_kJ_mol": -0.7, "reaction_entropy_at_298_K_J_mol_K": -173.2, "ωB97M-V_reaction_free_energy_at_1_bar_kJ_mol": {"100 °C": -156.8, "200 °C": -138.0, "300 °C": -119.3, "400 °C": -100.7}, "paths": [{"whole_spin": "singlet", "tries": 224, "path": "The lowest found. A lower one may exist.", "stages": [{"saddle_between": "the reactants' complex and the product, by descents in DFT", "imaginary_mode_cm-1": "119i", "enthalpy_over_the_free_reactants_at_298_K_kJ_mol": {"ωB97M-V": 11.5, "PW6B95-D3(BJ)": -2.1, "PBE0-D3(BJ)": 16.0, "r²SCAN-D4": 14.3, "range": "18.1 kJ/mol, 165% of their mean size", "signs": "differ"}, "of_which_zero_point_kJ_mol": 12.4, "entropy_at_298_K_J_mol_K": -243.8, "parting": ["Hf–C 2.50 Å, order 0.35; summed over that group's 5 donor atoms, 1.49"], "forming": ["Hf–O 2.27 Å, order 0.36", "Si–C 2.82 Å, order 0.17"], "charge_on_the_first_reactants_atoms_e": -0.04, "structure_Å": "Hf 0.00 0.00 0.00; C -1.08 -2.04 -0.38; H -2.06 -1.96 -0.87; H -0.48 -2.72 -1.01; H -1.22 -2.57 0.58; C 2.04 0.89 0.80; H 2.91 0.71 0.15; H 1.99 1.99 0.92; H 2.29 0.46 1.79; C -3.48 -0.78 1.05; H -3.86 -0.73 0.02; H -3.24 -1.82 1.28; H -4.28 -0.45 1.72; C -2.28 0.11 1.23; C -1.25 -0.04 2.20; H -1.12 -0.90 2.85; C -0.45 1.13 2.20; H 0.41 1.32 2.83; C -0.93 1.98 1.17; H -0.51 2.95 0.90; C -2.07 1.35 0.58; H -2.69 1.76 -0.21; C 2.75 -0.26 -2.93; H 3.59 0.14 -2.35; H 2.92 -1.33 -3.09; H 2.78 0.22 -3.92; C 1.41 0.07 -2.28; C 0.16 -0.54 -2.58; H 0.01 -1.55 -2.94; C -0.87 0.39 -2.31; H -1.94 0.20 -2.41; C -0.26 1.62 -1.91; H -0.77 2.54 -1.66; C 1.12 1.41 -1.86; H 1.87 2.15 -1.59; O 1.35 -1.71 0.62; Si 2.30 -1.97 -0.55; O 3.86 -1.64 -0.50; Si 5.01 -0.95 0.48; H 6.20 -1.83 0.38; H 4.54 -0.89 1.88; H 5.35 0.39 -0.04; O 2.08 -3.09 -1.66; Si 1.19 -4.43 -2.07; H 0.13 -4.04 -3.02; H 2.14 -5.35 -2.74; H 0.63 -5.06 -0.86"}]}], "rates": {"°C": [100, 200, 300, 400], "log10_rate_constant_cm3_per_molecule_and_s": {"ωB97M-V": [-20.7, -20.1, -19.7, -19.4], "PW6B95-D3(BJ)": [-18.8, -18.6, -18.5, -18.3], "PBE0-D3(BJ)": [-21.3, -20.6, -20.1, -19.7], "r²SCAN-D4": [-21.1, -20.4, -20.0, -19.6], "range": [2.5, 2.0, 1.6, 1.4]}, "ωB97M-V_log10_chance_per_collision": [-11.1, -10.5, -10.1, -9.8], "ωB97M-V_limited_at_300_°C_by": "a saddle", "ωB97M-V_tunnelling_factor_at_the_highest_saddle": [1.0, 1.0, 1.0, 1.0]}, "doubts": ["Some of these results are doubtful; see the notes after them."], "notes_on_the_results": {"doubts": ["DFT didn't confirm the potential's lowest saddle for a stage of the singlet path, so the one given is from its next, which was up to 39 kJ/mol higher."]}, "run_times": ["search over shapes, conformers and spins, with the learned potential OrbMol-v2, 2 runs (35 to 47 atoms): 323 to 327 s each on 16 vCPUs (AMD EPYC, Intel Xeon).", "ωB97X-D3(BJ) relaxations and vibrations, and single points in four functionals, in PySCF (35 atoms): 4,568 s on 16 vCPUs (AMD EPYC).", "search over shapes, conformers and spins, with the learned potential OrbMol-v2 (12 atoms): 47 s on 4 vCPUs (AMD EPYC).", "ωB97X-D3(BJ) relaxations and vibrations, and single points in four functionals, in PySCF (12 atoms): 532 s on 8 vCPUs (AMD EPYC).", "ωB97X-D3(BJ) relaxations and vibrations, and single points in four functionals, in PySCF (47 atoms): 14,599 s on 32 vCPUs (AMD EPYC).", "search for a reaction's path, with the learned potential OrbMol-v2 (47 atoms): 4,474 s on 16 vCPUs (AMD EPYC).", "ωB97X-D3(BJ) saddle search and vibrations, and single points in four functionals, in PySCF (47 atoms): 56,152 s on 32 vCPUs (AMD EPYC).", "ωB97X-D3(BJ) descents from a saddle, in PySCF (47 atoms): 18,205 s on 32 vCPUs (Intel Xeon).", "ωB97X-D3(BJ) relaxation of a complex, in PySCF (47 atoms): 27,558 s on 32 vCPUs (Intel Xeon).", "search for a reaction's path, with the learned potential OrbMol-v2 (47 atoms): 3,386 s on 32 vCPUs (AMD EPYC)."]}